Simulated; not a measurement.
{"property": "how strain changes a point defect's energies", "host": "rutile SnO2", "formula": "SnO2", "defect": "Si on a site of Sn", "symbol": "Si_Sn", "method": "Plane-wave PAW DFT, in a supercell of 120 sites with one k-point away from Γ, Gaussian smearing of 0.01 eV and no symmetry, at 0 K and without vibrations, dispersion or spin–orbit coupling. Each charge starts from its own lowest site, structure and spin, which a search of many sites, rebonded shapes and random moves had found in r²SCAN and HSE06, without strain and with an older build. HSE06 relaxed the atoms to 0.005 eV/Å without strain, and to 0.01 at each strain of the series. DD-r²SCAN, r²SCAN and HSEsol each moved the atoms again, without strain. Each method has its own lattice and elastic constants, and its cutoff's middle is 510 eV in HSE06, 570 eV in DD-r²SCAN, 570 eV in r²SCAN and 570 eV in HSEsol. DD-r²SCAN is a dielectric-dependent global hybrid on r²SCAN, whose 24.3% of exact exchange is the inverse of r²SCAN's optical permittivity. G₀W₀ gives only the slope of the host's gap, on r²SCAN's orbitals and lattice and among 4×4×4 k-points, and warned that its gap or screening isn't converged. Each relaxed cell was searched for lower electronic states, with an open shell's net spin held. A strained one starts from the unstrained structure and magnetic order, so another form may come lower under strain. Dipoles come from the stress less the perfect supercell's, averaged over the defect's own symmetry. Charged formation energies have Kumagai and Oba's correction, with r²SCAN's static permittivity and its slope in the strain. Their dipoles take the band edge's own slope, in place of the program's estimated offset.", "known_error": "Against measurements, and as a share of their mean size, HSE06 missed the volumes of 12 dopants in Si, Ge, GaAs and diamond by 20% on average, the pressure shifts of 16 levels in Si, Ge, GaAs and InP by 19%, and the traceless dipoles of 6 defects in Si and diamond by 26%, with every clear sign right. Most of those levels' shifts are largely the band's own. No other host was checked, and so no oxide or nitride.", "definitions": "Strain and stress are positive in tension. The conventional cell's a lies along x and its b in the plane of x and y, and tensors are listed as xx, yy, zz, yz, xz and xy. The elastic dipole is minus the formation energy's slope in the strain, with the atoms' chemical potentials fixed. The relaxation volume is that energy's slope in the pressure, where 1 Å³ is 6.24 meV/GPa. It's the crystal's change of volume at a fixed number of sites. An atom's listed neighbours are only its nearest, and may leave out bonds that are over about a tenth longer. A charged defect's values depend on where its electrons go, and have the Fermi level tied to the valence band's top unless they name the conduction band. Where a strain splits either edge, dipoles and slopes take its mean, while the series takes the highest valence state and the lowest conduction one. Under biaxial strain the crystal is a film on the named plane with a free face, and under uniaxial stress a bar along the named direction with free sides, both by linear elasticity. The values hold only for the printed form and its copies under the host's symmetry. Any form on an unlike site or along an unlike bond wasn't strained, though it can lie close in energy and have slopes of the other sign.", "notes": ["All the methods share a supercell and k-point that needn't have the host's symmetry. Where an unpaired electron has nearly equal orbitals to choose from, that can pick one or turn the dipole.", "r²SCAN has no value for the charge +1, since its spin was shared out differently."], "host_crystal": {"space_group": "P4_2/mnm", "a_b_c_Å": {"HSE06": [4.755, 4.755, 3.188], "DD-r²SCAN": [4.721, 4.721, 3.172], "r²SCAN": [4.76, 4.76, 3.201], "HSEsol": [4.718, 4.718, 3.172]}, "volume_per_atom_Å3": {"HSE06": 12.01, "DD-r²SCAN": 11.78, "r²SCAN": 12.08, "HSEsol": 11.77}, "bulk_modulus_GPa": {"HSE06": 206, "DD-r²SCAN": 227, "r²SCAN": 203, "HSEsol": 220}, "elastic_constants_in_HSE06_GPa": {"C11": 259, "C12": 173, "C13": 155, "C33": 454, "C44": 101, "C66": 206}, "band_gap_eV": {"HSE06": 2.94, "DD-r²SCAN": 4.32, "r²SCAN": 1.78, "HSEsol": 3.08}, "gap_under_pressure_meV_per_GPa": {"HSE06": 55.0, "DD-r²SCAN": 53.7, "r²SCAN": 53.5, "HSEsol": 53.4, "G₀W₀": 69.0}, "dipole_to_add_per_unit_charge_for_the_conduction_band_in_HSE06_eV": [10.5, 10.5, 15.2, 0.0, 0.0, 0.0]}, "states": [{"charge": 1, "net_spin_μB": 1, "structure_in_HSE06": {"point_group_within_0.04_Å": "mm2", "in_words": "One Si has 5 O at 1.73 to 1.82 Å, and lies 0.23 Å from a site of Sn, which in the perfect crystal has 6 neighbours at a mean 2.06 Å. The largest moments, in μB, are 0.83 on O.", "nearest_atoms_Å": ["Si 0.00 0.00 0.00", "O -1.23 -1.22 0.00", "O -0.70 0.99 -1.35", "O 0.99 -0.70 1.35", "O -0.70 0.99 1.35", "O 0.99 -0.70 -1.35", "O 1.50 1.49 0.00"]}, "Bader_charges_and_volumes_in_HSE06": "Si +3.28 e and 2.9 Å³; the perfect host's O -1.32 e and 13.1 Å³; the perfect host's Sn +2.64 e and 9.8 Å³", "elastic_dipole_eV": {"HSE06": [-13.6, -13.6, -21.6, 0.0, 0.0, 4.8], "DD-r²SCAN": [-14.4, -14.4, -22.5, 0.0, 0.0, 5.7], "HSEsol": [-15.0, -15.0, -22.0, 0.0, 0.0, 3.8]}, "relaxation_volume_Å3": {"HSE06": -11.6, "DD-r²SCAN": -11.2, "HSEsol": -11.8}, "relaxation_volume_with_the_Fermi_level_at_the_conduction_band_Å3": {"HSE06": -2.8, "DD-r²SCAN": -2.6, "HSEsol": -3.2}, "slopes_of_the_formation_energy": {"meV_per_%_of_biaxial_strain": {"(0 0 1)": {"HSE06": 125, "DD-r²SCAN": 132, "HSEsol": 145}}, "meV_per_%_of_strain_under_uniaxial_stress": {"[1 0 0]": {"HSE06": 26, "DD-r²SCAN": 26, "HSEsol": 29}}}}, {"charge": 0, "net_spin_μB": 0, "structure_in_HSE06": {"point_group_within_0.1_Å": "mmm", "in_words": "One Si has 6 O at 1.84 to 1.89 Å, and lies on a site of Sn, which in the perfect crystal has 6 neighbours at a mean 2.06 Å.", "nearest_atoms_Å": ["Si 0.00 0.00 0.00", "O -0.85 0.86 1.39", "O 0.85 -0.86 -1.39", "O -0.85 0.86 -1.39", "O 0.85 -0.86 1.39", "O -1.34 -1.33 0.00", "O 1.34 1.33 0.00"]}, "Bader_charges_and_volumes_in_HSE06": "Si +3.27 e and 2.9 Å³", "elastic_dipole_eV": {"HSE06": [-16.6, -16.6, -24.3, 0.0, 0.0, -0.9], "DD-r²SCAN": [-17.9, -17.9, -25.5, 0.0, 0.0, -0.9], "r²SCAN": [-16.6, -16.6, -23.8, 0.0, 0.0, -0.8], "HSEsol": [-17.4, -17.4, -24.8, 0.0, 0.0, -0.8]}, "relaxation_volume_Å3": {"HSE06": -14.0, "DD-r²SCAN": -13.6, "r²SCAN": -14.1, "HSEsol": -13.6}, "slopes_of_the_formation_energy": {"meV_per_%_of_biaxial_strain": {"(0 0 1)": {"HSE06": 166, "DD-r²SCAN": 181, "r²SCAN": 166, "HSEsol": 173}}, "meV_per_%_of_strain_under_uniaxial_stress": {"[1 0 0]": {"HSE06": 35, "DD-r²SCAN": 36, "r²SCAN": 33, "HSEsol": 34}}}}], "levels": [{"transition": "(+1/0)", "above_the_valence_band_eV": {"HSE06": 0.48, "DD-r²SCAN": 1.09, "HSEsol": 0.37}, "growth_of_its_distance_from_the_valence_band_meV_per_GPa": {"HSE06": -15, "DD-r²SCAN": -15, "HSEsol": -11}, "growth_of_its_distance_from_the_conduction_band_meV_per_GPa": {"HSE06": 70, "DD-r²SCAN": 69, "HSEsol": 65}}], "agreement_of_the_methods": "Each of the defect's volumes and slopes has 3 to 4 methods. Of the 9 that aren't close to zero, they agree on every sign, and their range is a median 8% of the largest size. They agree on the order of the charges' volumes.", "series_in_HSE06": {"hydrostatic_pressure": {"volume_change_%": [-1.5, 0.0, 1.5], "pressure_GPa": [3.22, 0.0, -2.96], "band_gap_eV": [3.117, 2.944, 2.778], "charge_+1": {"change_in_formation_energy_meV": [-234, 0, 212], "the_same_at_the_conduction_band_meV": [-61, 0, 46], "mean_distance_from_Si_to_its_5_nearest_O_Å": [1.797, 1.8, 1.802]}, "charge_0": {"change_in_formation_energy_meV": [-277, 0, 261], "mean_distance_from_Si_to_its_6_nearest_O_Å": [1.845, 1.855, 1.864]}, "(+1/0)_above_the_valence_band_eV": [0.434, 0.477, 0.526]}, "biaxial_strain_on_(0 0 1)": {"strain_%": [-2.0, -1.0, 0.0, 1.0, 2.0], "stress_GPa": [-6.99, -3.38, 0.0, 3.14, 6.02], "volume_change_per_unit_strain": 1.32, "band_gap_eV": [3.184, 3.058, 2.944, 2.844, 2.76], "rise_of_the_valence_top_beyond_its_mean_slope_meV": [-8, -2, 0, -2, -9], "charge_+1": {"change_in_formation_energy_meV": [-320, -145, 0, 100, 152], "the_same_at_the_conduction_band_meV": [-81, -31, 0, -1, -33], "mean_distance_from_Si_to_its_5_nearest_O_Å": [1.804, 1.804, 1.8, 1.794, 1.791]}, "charge_0": {"change_in_formation_energy_meV": [-379, -178, 0, 153, 278], "mean_distance_from_Si_to_its_6_nearest_O_Å": [1.841, 1.848, 1.855, 1.862, 1.869]}, "(+1/0)_above_the_valence_band_eV": [0.418, 0.444, 0.477, 0.53, 0.604]}, "uniaxial_stress_along_[1 0 0]": {"strain_%": [-1.0, 0.0, 1.0], "stress_GPa": [-1.34, 0.0, 1.36], "volume_change_per_unit_strain": 0.27, "band_gap_eV": [2.968, 2.944, 2.923], "charge_+1": {"change_in_formation_energy_meV": [-30, 0, 24], "the_same_at_the_conduction_band_meV": [-6, 0, 2], "mean_distance_from_Si_to_its_5_nearest_O_Å": [1.801, 1.8, 1.799]}, "charge_0": {"change_in_formation_energy_meV": [-34, 0, 35], "mean_distance_from_Si_to_its_6_nearest_O_Å": [1.853, 1.855, 1.856]}, "(+1/0)_above_the_valence_band_eV": [0.473, 0.477, 0.489]}}, "run_times": ["HSE06 relaxation and search for lower states of the perfect supercell, in the DFT code (120 atoms): 27 s on one H200.", "HSE06 relaxation and search for lower states, in the DFT code, 2 runs (120 atoms): 22 to 30 s each on one H200.", "HSE06 relaxations and searches for lower states under strain of the perfect supercell, in the DFT code, 2 runs (120 atoms): 42 to 43 s each on one H200.", "HSE06 relaxations and searches for lower states under strain of the perfect supercell, in the DFT code (120 atoms): 67 s on one H100.", "HSE06 relaxations and searches for lower states under strain, in the DFT code, 2 runs (120 atoms): 128 to 157 s each on one H200.", "DD-r²SCAN relaxation and search for lower states of the perfect supercell, in the DFT code (120 atoms): 31 s on one H200.", "DD-r²SCAN relaxation and search for lower states, in the DFT code, 2 runs (120 atoms): 28 to 37 s each on one H200.", "r²SCAN relaxation and search for lower states of the perfect supercell, in the DFT code (120 atoms): 69 s on 8 vCPUs (AMD EPYC).", "r²SCAN relaxation and search for lower states, in the DFT code, 2 runs (120 atoms): 110 to 457 s each on 8 vCPUs (AMD EPYC, Intel Xeon).", "HSEsol relaxation and search for lower states of the perfect supercell, in the DFT code (120 atoms): 30 s on one H200.", "HSEsol relaxation and search for lower states, in the DFT code, 2 runs (120 atoms): 31 to 33 s each on one H200."]}